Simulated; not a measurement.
{"material": "P-3m1 SrMg₂N₂(0001) on P6₃22 CaTa₄O₁₁(11-20)", "family": "junctions of semiconductors and insulators", "design": {"substrate": "CaTa4O11", "film": "SrMg2N2", "fit": 1}, "method": "One abrupt interface between two stoichiometric slabs in vacuum, at 0 K, with the film strained to the substrate. Indices are on the axes of each space group's standard setting. Each crystal was relaxed beforehand in r²SCAN+rVV10 in VASP. The learned potential PET-MAD ranked its faces and endings, and with D3 chose the arrangement, and but for magnetic metals and some other magnets set the film's thinning and inner displacements and each slab's far face, which DFT holds as they are. r²SCAN+rVV10 in our DFT code (PAW, 480 eV, dipole correction) relaxed up to 6 Å on each side of the interface, and the same atoms of each slab alone, for up to three pairs of endings. The values are those of the pair with the highest work of separation less the cost of its two cuts, which is the potential's less what the bare slabs gain in DFT. Band edges are those of the unstrained bulk crystals in HSE06, plus any spin–orbit shift from r²SCAN in VASP, lined up by the atoms' potentials in each slab's middle, and followed to the interface along any field there.", "check_against_measurements": {"summary": "The valence offsets were compared with published measurements on 103 pairs, whatever face was measured, and the conduction offsets on 40, many of them derived from measured gaps. They were 0.91 and 0.93 eV off (root mean square). Half of the valence offsets were within 0.38 eV, but 19 missed by over 1 eV, and the worst by 3.9 eV. Sorted afterwards, those with a face that is said to be made neutral by a partly filled plane, or with a warning of a field, did no better than predicting no change, and those with a gap of over 6 eV were about 1.2 eV off. The work and the dipole are unchecked. About a fifth of the library was added after this comparison: most of its magnets, ordered alloys and semimetals, every crystal of over 24 atoms, and those with Pr, Nd or a noble gas.", "properties": {"valence offset": {"bar": "missed, with a mean error in a change of 0.92 eV, against a bar of 0.35 and 1.76 for predicting no change", "least_change_taken_as_resolved": "0.95 eV"}, "conduction offset": {"bar": "missed, with a mean error in a change of 0.70 eV, against a bar of 0.35 and 1.42 for predicting no change", "least_change_taken_as_resolved": "0.95 eV"}}}, "warnings": ["Only those faces of CaTa₄O₁₁ that have small cells were tried, so it may have one of lower energy.", "Nothing tests how far the two crystals would react in time, or whether this interface could be grown. Other faces, endings or oxygen contents can give very different values."], "caution": "Some of these results are doubtful; see the notes after them.", "substrate": {"formula": "CaTa4O11", "space_group": "P6_322", "lattice_lengths_A": [6.202, 6.202, 12.276], "face": "(11-20)", "cells_in_the_ending": 1, "outer_planes_before_relaxing": "Ta₂O₂, O₆ at 0.6 Å, Ta₃O₂ at 1.1 Å, O₄ at 1.4 Å (the cut goes through a plane of Ta₃O₄, and leaves it partly filled, with Ta₂O₂)", "on_the_relaxed_bare_face": "each element's outermost atom lies at a depth of 0.0 Å for O, 1.5 Å for Ta and 1.8 Å for Ca", "hse06_gap_eV": 4.95, "r2scan_rvv10_gap_without_spin_orbit_coupling_eV": 4.12, "spin_orbit_coupling_included": true, "bare_ionisation_energy_eV": 9.1, "bare_electron_affinity_eV": 4.15}, "film": {"formula": "SrMg2N2", "space_group": "P-3m1", "lattice_lengths_A": [3.603, 3.603, 6.334], "face": "(0001)", "cells_in_the_ending": 1, "outer_planes_before_relaxing": "Mg, N at 0.6 Å, Sr at 2.3 Å", "on_the_relaxed_bare_face": "each element's outermost atom lies at a depth of 0.0 Å for Mg, 0.6 Å for N and 2.4 Å for Sr", "note": "The lattice lengths are the unstrained crystal's, and the bare levels the strained film's.", "hse06_gap_eV": 2.95, "r2scan_rvv10_gap_without_spin_orbit_coupling_eV": 2.42, "spin_orbit_coupling_included": true, "bare_ionisation_energy_eV": 3.83, "bare_electron_affinity_eV": 0.88}, "fit": "12 cells of SrMg₂N₂(0001) on 1 of CaTa₄O₁₁(11-20), with [1-210] along [1-100], in 131.9 Å² and 372 atoms; the film is strained by −0.6% and −1.6% in the plane and +0.8% along its normal", "values": {"valence_offset_eV": 2.05, "conduction_offset_eV": 0.05, "work_of_separation_J_per_m2": 2.13, "shortest_distance_across_A": 1.93, "interface_dipole_eV": -3.22, "alignment": "between types I and II, as the two conduction edges are nearly level"}, "standard_errors": {}, "definitions": {"valence_offset_eV": "The film's valence edge less the substrate's.", "conduction_offset_eV": "The film's conduction edge less the substrate's.", "work_of_separation_J_per_m2": "The energy to part the interface into two relaxed slabs, with the film still strained.", "shortest_distance_across_A": "The shortest distance between an atom of the substrate and one of the film.", "interface_dipole_eV": "How far joining raises the film's levels against the substrate's, from where a common vacuum level puts them."}, "search": ["the learned potential PET-MAD, with D3's dispersion, relaxed 30 placings of 3 pairs of endings, and has a work of separation of 2.26 J/m² for this one", "CaTa₄O₁₁ ends, before relaxing and in one cell of its face, in Ta₂O₂, O₆ at 0.6 Å, Ta₃O₂ at 1.1 Å, O₄ at 1.4 Å (the cut goes through a plane of Ta₃O₄, and leaves it partly filled, with Ta₂O₂)", "SrMg₂N₂ ends, before relaxing and in one cell of its face, in Mg, N at 0.6 Å, Sr at 2.3 Å"], "other_endings": ["in the same DFT with CaTa₄O₁₁ ending in O₃, Ta₃O₂ at 0.5 Å, O₄ at 0.9 Å, Ca₂Ta₂O₄ at 1.5 Å (the cut goes through a plane of O₆, and leaves it partly filled, with O₃), which ranks 0.12 J/m² behind: valence offset +2.13 eV, conduction offset +0.12 eV, dipole −1.99 eV and work of separation 2.12 J/m², with a bare ionisation energy of 7.95 eV for CaTa₄O₁₁ and N–Ta nearest across (its joined cell's furthest atom, of Mg, moved 1.64 Å; less sure, for a field in a slab, next to no gap in the joined cell, states deep in a bare slab's gap, a rearranged joined cell and the start of a reaction or of mixing)", "in the same DFT with CaTa₄O₁₁ ending in TaO₄, Ca₂Ta₂O₄ at 0.9 Å, TaO₄ at 1.6 Å, Ta₂O₂ at 1.9 Å (the cut goes through a plane of Ta₃O₆, and leaves it partly filled, with TaO₄), which ranks 0.14 J/m² behind: valence offset +2.27 eV, conduction offset +0.26 eV, dipole −1.05 eV and work of separation 1.98 J/m², with a bare ionisation energy of 7.15 eV for CaTa₄O₁₁ and N–Ta nearest across (its joined cell's furthest atom, of Mg, moved 1.62 Å; less sure, for a rearranged joined cell)"], "bonding": "shortest distance across 1.93 Å (N–Ta, the film's atom first); contacts within 1.17 times their covalent radii and 0.7 Å of both atoms' shortest: N–Ta 3.8 per nm² at 1.93–2.01 Å, Mg–O 11.4 per nm² at 1.96–2.13 Å, Mg–Ta 0.8 per nm² at 2.62 Å", "structure": {"cell_A": [[10.743, 0.0, 0.0], [0.0, 12.276, 0.0], [0.0, 0.0, 50.4]], "symbols": "Ta O O O O Ca Ca Ta Ta O O O O O O O O Ta O O Ta Ta O O O O O O Ta Ta O O Ta O O O O Ca Ca Ta Ta O O O O O O O O Ta O O Ta Ta O O O O O O Ta Ta O O Ta O O O O Ca Ca Ta Ta O O O O O O O O Ta O O Ta Ta O O O O O O Ta Ta O O Ta O O O O Ca Ca Ta Ta O O O O O O O O Ta O O Ta Ta O O O O O O Ta Ta O O Ta O O O O Ca Ca Ta Ta O O O O O O O O Ta O O Ta Ta O O O O O O Ta Ta O O Ta O O O O Ca Ca Ta Ta O O O O O O O O Ta O O Ta Ta O O O O O O Ta Ta O O Mg N Sr N Mg Mg N Sr N Mg Mg N Sr N Mg Mg N Sr N Mg Mg N Sr N Mg Mg N Sr N Mg Mg N Sr N Mg Mg N Sr N Mg Mg N Sr N Mg Mg N Sr N Mg Mg N Sr N Mg Mg N Sr N Mg Mg N Sr N Mg Mg N Sr N Mg Mg N Sr N Mg Mg N Sr N Mg Mg N Sr N Mg Mg N Sr N Mg Mg N Sr N Mg Mg N Sr N Mg Mg N Sr N Mg Mg N Sr N Mg Mg N Sr N Mg Mg N Sr N Mg Mg N Sr N Mg Mg N Sr N Mg Mg N Sr N Mg Mg N Sr N Mg Mg N Sr N Mg Mg N Sr N Mg Mg N Sr N Mg Mg N Sr N Mg Mg N Sr N Mg Mg N Sr N Mg Mg N Sr N Mg Mg N Sr N Mg", "substrate_atoms": 192, "positions_from_the_learned_potential_A": [[5.38, 12.28, 7.1], [1.32, 6.94, 6.66], [9.41, 5.31, 6.67], [4.41, 1.65, 6.54], [6.34, 10.62, 6.55], [7.36, 3.24, 7.71], [3.39, 9.04, 7.72], [7.07, 9.26, 7.77], [3.68, 3.0, 7.77], [6.99, 0.91, 7.46], [3.77, 6.64, 7.69], [6.97, 5.64, 7.68], [3.75, 11.38, 7.48], [5.58, 8.25, 8.08], [5.16, 4.03, 8.07], [9.23, 0.0, 8.39], [1.51, 12.27, 8.39], [5.37, 6.14, 8.64], [8.46, 8.04, 7.78], [2.28, 4.22, 7.79], [8.94, 6.0, 8.19], [1.8, 6.28, 8.19], [1.95, 8.05, 9.08], [8.78, 4.23, 9.09], [0.0, 6.13, 8.98], [5.38, 12.27, 9.04], [3.38, 2.0, 9.25], [7.38, 10.27, 9.25], [7.48, 0.18, 9.49], [3.27, 12.1, 9.49], [7.63, 2.02, 9.7], [3.12, 10.26, 9.71], [10.74, 12.27, 9.56], [6.53, 6.73, 10.02], [4.23, 5.54, 10.02], [10.44, 1.91, 10.01], [0.31, 10.36, 10.01], [1.73, 3.03, 10.8], [9.02, 9.24, 10.8], [1.72, 9.14, 10.7], [9.02, 3.13, 10.7], [1.79, 0.45, 10.65], [8.95, 6.56, 10.56], [1.8, 5.72, 10.55], [8.95, 11.83, 10.65], [0.24, 8.09, 11.34], [10.5, 4.18, 11.34], [4.03, 12.24, 11.34], [6.71, 0.04, 11.34], [0.0, 6.14, 11.42], [3.08, 8.01, 11.58], [7.66, 4.26, 11.58], [3.42, 6.07, 11.73], [7.34, 6.2, 11.73], [7.48, 8.09, 12.18], [3.26, 4.19, 12.18], [5.37, 6.14, 12.16], [0.0, 0.0, 12.19], [8.72, 1.92, 12.22], [2.03, 10.36, 12.22], [1.93, 0.0, 12.61], [8.81, 0.0, 12.61], [2.32, 1.92, 12.73], [8.42, 10.36, 12.73], [5.37, 0.0, 12.86], [1.33, 6.14, 12.96], [9.41, 6.14, 12.96], [5.08, 1.92, 13.13], [5.66, 10.36, 13.13], [7.16, 3.07, 13.73], [3.58, 9.21, 13.73], [7.16, 9.21, 13.73], [3.58, 3.07, 13.73], [7.16, 0.43, 13.73], [3.58, 6.57, 13.73], [7.16, 5.71, 13.73], [3.58, 11.85, 13.73], [5.66, 8.05, 14.32], [5.08, 4.22, 14.32], [9.41, 0.0, 14.5], [1.33, 0.0, 14.5], [5.37, 6.14, 14.6], [8.42, 8.05, 14.73], [2.32, 4.22, 14.73], [8.81, 6.14, 14.84], [1.93, 6.14, 14.84], [2.03, 8.05, 15.24], [8.72, 4.22, 15.24], [0.0, 6.14, 15.26], [5.37, 0.0, 15.29], [3.35, 1.92, 15.32], [7.4, 10.36, 15.32], [7.3, 0.0, 15.71], [3.44, 0.0, 15.71], [7.69, 1.92, 15.83], [3.05, 10.36, 15.83], [0.0, 0.0, 15.96], [6.7, 6.14, 16.06], [4.04, 6.14, 16.06], [10.45, 1.92, 16.24], [0.29, 10.36, 16.24], [1.79, 3.07, 16.83], [8.95, 9.21, 16.83], [1.79, 9.21, 16.83], [8.95, 3.07, 16.83], [1.79, 0.43, 16.83], [8.95, 6.57, 16.83], [1.79, 5.71, 16.83], [8.95, 11.85, 16.83], [0.29, 8.05, 17.42], [10.45, 4.22, 17.42], [4.04, 0.0, 17.6], [6.7, 0.0, 17.6], [0.0, 6.14, 17.7], [3.05, 8.05, 17.83], [7.69, 4.22, 17.83], [3.44, 6.14, 17.94], [7.3, 6.14, 17.94], [7.4, 8.05, 18.34], [3.35, 4.22, 18.34], [5.37, 6.14, 18.36], [0.0, 0.0, 18.39], [8.72, 1.92, 18.42], [2.03, 10.36, 18.42], [1.93, 0.0, 18.81], [8.81, 0.0, 18.81], [2.32, 1.92, 18.93], [8.42, 10.36, 18.93], [5.37, 0.0, 19.06], [1.33, 6.14, 19.16], [9.41, 6.14, 19.16], [5.08, 1.92, 19.34], [5.66, 10.36, 19.34], [7.17, 3.07, 19.89], [3.6, 9.19, 19.91], [7.16, 9.21, 19.9], [3.61, 3.09, 19.91], [7.17, 0.37, 19.95], [3.57, 6.61, 19.96], [7.19, 5.68, 19.92], [3.56, 11.78, 19.91], [5.67, 8.06, 20.51], [5.08, 4.23, 20.52], [9.58, 0.01, 20.6], [1.38, 12.25, 20.72], [5.42, 6.15, 20.85], [8.45, 8.05, 20.96], [2.33, 4.28, 21.02], [8.79, 6.15, 21.07], [1.93, 6.15, 21.04], [2.01, 8.1, 21.59], [8.73, 4.2, 21.5], [0.02, 6.15, 21.48], [5.25, 0.03, 21.42], [3.25, 1.96, 21.49], [7.35, 10.37, 21.49], [7.09, 12.23, 21.99], [3.27, 0.05, 21.81], [7.58, 1.9, 21.97], [3.11, 10.4, 22.23], [10.65, 12.21, 22.14], [6.88, 6.12, 22.19], [4.16, 6.2, 22.31], [10.36, 1.86, 22.61], [0.31, 10.32, 22.55], [1.72, 2.98, 23.01], [8.85, 9.26, 23.0], [1.89, 9.19, 23.17], [8.83, 3.0, 23.02], [1.68, 0.35, 23.04], [9.09, 6.59, 23.26], [1.87, 5.92, 23.2], [8.87, 11.86, 22.93], [0.43, 8.15, 24.11], [10.51, 4.17, 23.75], [4.1, 0.44, 23.64], [6.51, 11.91, 23.82], [0.1, 6.08, 23.92], [3.19, 8.05, 24.21], [8.05, 4.34, 24.25], [3.66, 6.03, 24.28], [7.3, 6.26, 24.28], [7.15, 8.11, 24.18], [3.07, 4.2, 24.62], [5.52, 5.51, 24.33], [10.03, 0.2, 25.17], [8.12, 1.87, 24.47], [1.99, 10.57, 24.74], [2.77, 0.1, 24.85], [8.16, 12.21, 24.94], [1.98, 1.78, 25.16], [8.46, 10.3, 25.06], [5.74, 2.94, 43.86], [5.74, 4.99, 43.27], [7.54, 3.97, 41.49], [5.74, 2.93, 39.69], [5.74, 4.99, 39.14], [5.74, 2.93, 37.46], [5.74, 4.98, 36.9], [7.53, 3.96, 35.11], [5.74, 2.93, 33.32], [5.74, 4.99, 32.75], [5.74, 2.91, 31.09], [5.75, 5.0, 30.53], [7.51, 3.93, 28.81], [5.58, 3.13, 27.04], [5.62, 4.97, 26.21], [5.74, 9.08, 43.86], [5.74, 11.12, 43.27], [7.54, 10.11, 41.49], [5.74, 9.07, 39.69], [5.74, 11.12, 39.14], [5.74, 9.07, 37.46], [5.74, 11.12, 36.9], [7.53, 10.1, 35.11], [5.74, 9.07, 33.32], [5.74, 11.12, 32.75], [5.77, 9.07, 31.04], [5.73, 11.13, 30.49], [7.58, 10.2, 28.62], [5.72, 9.28, 26.99], [5.61, 11.15, 25.98], [3.95, 12.14, 43.86], [3.95, 1.92, 43.27], [5.75, 0.9, 41.49], [3.95, 12.14, 39.69], [3.95, 1.92, 39.14], [3.95, 12.14, 37.46], [3.95, 1.92, 36.9], [5.74, 0.89, 35.11], [3.95, 12.14, 33.32], [3.95, 1.92, 32.75], [3.95, 12.16, 31.08], [3.96, 1.93, 30.54], [5.62, 0.96, 28.52], [3.73, 12.04, 26.54], [3.61, 2.76, 26.06], [2.16, 2.94, 43.86], [2.16, 4.99, 43.27], [3.96, 3.97, 41.49], [2.16, 2.93, 39.69], [2.15, 4.99, 39.14], [2.16, 2.93, 37.46], [2.16, 4.98, 36.9], [3.95, 3.96, 35.11], [2.15, 2.93, 33.32], [2.15, 4.99, 32.75], [2.14, 2.93, 31.08], [2.17, 5.01, 30.6], [3.95, 3.99, 28.89], [2.14, 3.28, 27.46], [1.95, 4.84, 26.22], [3.95, 6.01, 43.86], [3.95, 8.06, 43.27], [5.75, 7.04, 41.49], [3.95, 6.0, 39.69], [3.95, 8.05, 39.14], [3.95, 6.0, 37.46], [3.95, 8.05, 36.9], [5.74, 7.03, 35.11], [3.95, 6.0, 33.32], [3.95, 8.05, 32.75], [3.98, 6.02, 31.11], [3.97, 8.04, 30.48], [5.77, 7.18, 28.53], [3.79, 6.21, 26.29], [3.84, 8.34, 26.15], [2.16, 9.08, 43.86], [2.16, 11.12, 43.27], [3.96, 10.11, 41.49], [2.16, 9.07, 39.69], [2.15, 11.12, 39.14], [2.16, 9.07, 37.46], [2.16, 11.12, 36.9], [3.95, 10.1, 35.11], [2.15, 9.07, 33.32], [2.15, 11.12, 32.75], [2.18, 9.06, 31.11], [2.2, 11.11, 30.59], [3.98, 10.1, 28.81], [2.16, 8.86, 27.32], [2.0, 10.71, 26.72], [0.37, 12.14, 43.86], [0.37, 1.92, 43.27], [2.16, 0.9, 41.49], [0.37, 12.14, 39.69], [0.36, 1.92, 39.14], [0.37, 12.14, 37.46], [0.37, 1.92, 36.9], [2.15, 0.89, 35.11], [0.36, 12.14, 33.32], [0.36, 1.92, 32.75], [0.37, 12.16, 31.04], [0.35, 1.93, 30.54], [2.19, 0.98, 28.66], [0.54, 11.97, 27.45], [0.21, 1.62, 26.2], [9.32, 2.94, 43.86], [9.32, 4.99, 43.27], [0.37, 3.97, 41.49], [9.32, 2.93, 39.69], [9.32, 4.99, 39.14], [9.32, 2.93, 37.46], [9.32, 4.98, 36.9], [0.36, 3.96, 35.11], [9.32, 2.93, 33.32], [9.32, 4.99, 32.75], [9.3, 2.9, 31.08], [9.28, 4.98, 30.53], [0.27, 3.86, 28.81], [9.25, 2.97, 27.16], [9.22, 4.58, 25.91], [0.37, 6.01, 43.86], [0.37, 8.06, 43.27], [2.16, 7.04, 41.49], [0.37, 6.0, 39.69], [0.36, 8.05, 39.14], [0.37, 6.0, 37.46], [0.37, 8.05, 36.9], [2.15, 7.03, 35.11], [0.36, 6.0, 33.32], [0.36, 8.05, 32.75], [0.34, 5.99, 31.09], [0.38, 7.99, 30.57], [2.22, 6.97, 28.82], [0.2, 5.97, 25.86], [0.47, 8.09, 26.2], [9.32, 9.08, 43.86], [9.32, 11.12, 43.27], [0.37, 10.11, 41.49], [9.32, 9.07, 39.69], [9.32, 11.12, 39.14], [9.32, 9.07, 37.46], [9.32, 11.12, 36.9], [0.36, 10.1, 35.11], [9.32, 9.07, 33.32], [9.32, 11.12, 32.75], [9.28, 9.03, 31.05], [9.29, 11.11, 30.56], [0.35, 9.98, 28.97], [9.52, 8.96, 27.22], [10.04, 10.76, 26.25], [7.53, 12.14, 43.86], [7.53, 1.92, 43.27], [9.33, 0.9, 41.49], [7.53, 12.14, 39.69], [7.53, 1.92, 39.14], [7.53, 12.14, 37.46], [7.53, 1.92, 36.9], [9.32, 0.89, 35.11], [7.53, 12.14, 33.32], [7.53, 1.92, 32.75], [7.51, 12.15, 31.05], [7.5, 1.92, 30.49], [9.28, 0.83, 28.62], [7.3, 0.13, 26.7], [7.36, 2.35, 26.22], [7.53, 6.01, 43.86], [7.53, 8.06, 43.27], [9.33, 7.04, 41.49], [7.53, 6.0, 39.69], [7.53, 8.05, 39.14], [7.53, 6.0, 37.46], [7.53, 8.05, 36.9], [9.32, 7.03, 35.11], [7.53, 6.0, 33.32], [7.53, 8.05, 32.75], [7.52, 6.02, 31.05], [7.51, 8.04, 30.4], [9.22, 6.97, 28.53], [7.49, 6.14, 26.28], [7.63, 8.69, 26.0]], "relaxed_positions_A": [[5.38, 12.28, 7.1], [1.32, 6.94, 6.66], [9.41, 5.31, 6.67], [4.41, 1.65, 6.54], [6.34, 10.62, 6.55], [7.36, 3.24, 7.71], [3.39, 9.04, 7.72], [7.07, 9.26, 7.77], [3.68, 3.0, 7.77], [6.99, 0.91, 7.46], [3.77, 6.64, 7.69], [6.97, 5.64, 7.68], [3.75, 11.38, 7.48], [5.58, 8.25, 8.08], [5.16, 4.03, 8.07], [9.23, 0.0, 8.39], [1.51, 12.27, 8.39], [5.37, 6.14, 8.64], [8.46, 8.04, 7.78], [2.28, 4.22, 7.79], [8.94, 6.0, 8.19], [1.8, 6.28, 8.19], [1.95, 8.05, 9.08], [8.78, 4.23, 9.09], [0.0, 6.13, 8.98], [5.38, 12.27, 9.04], [3.38, 2.0, 9.25], [7.38, 10.27, 9.25], [7.48, 0.18, 9.49], [3.27, 12.1, 9.49], [7.63, 2.02, 9.7], [3.12, 10.26, 9.71], [10.74, 12.27, 9.56], [6.53, 6.73, 10.02], [4.23, 5.54, 10.02], [10.44, 1.91, 10.01], [0.31, 10.36, 10.01], [1.73, 3.03, 10.8], [9.02, 9.24, 10.8], [1.72, 9.14, 10.7], [9.02, 3.13, 10.7], [1.79, 0.45, 10.65], [8.95, 6.56, 10.56], [1.8, 5.72, 10.55], [8.95, 11.83, 10.65], [0.24, 8.09, 11.34], [10.5, 4.18, 11.34], [4.03, 12.24, 11.34], [6.71, 0.04, 11.34], [0.0, 6.14, 11.42], [3.08, 8.01, 11.58], [7.66, 4.26, 11.58], [3.42, 6.07, 11.73], [7.34, 6.2, 11.73], [7.48, 8.09, 12.18], [3.26, 4.19, 12.18], [5.37, 6.14, 12.16], [0.0, 0.0, 12.19], [8.72, 1.92, 12.22], [2.03, 10.36, 12.22], [1.93, 0.0, 12.61], [8.81, 0.0, 12.61], [2.32, 1.92, 12.73], [8.42, 10.36, 12.73], [5.37, 0.0, 12.86], [1.33, 6.14, 12.96], [9.41, 6.14, 12.96], [5.08, 1.92, 13.13], [5.66, 10.36, 13.13], [7.16, 3.07, 13.73], [3.58, 9.21, 13.73], [7.16, 9.21, 13.73], [3.58, 3.07, 13.73], [7.16, 0.43, 13.73], [3.58, 6.57, 13.73], [7.16, 5.71, 13.73], [3.58, 11.85, 13.73], [5.66, 8.05, 14.32], [5.08, 4.22, 14.32], [9.41, 0.0, 14.5], [1.33, 0.0, 14.5], [5.37, 6.14, 14.6], [8.42, 8.05, 14.73], [2.32, 4.22, 14.73], [8.81, 6.14, 14.84], [1.93, 6.14, 14.84], [2.03, 8.05, 15.24], [8.72, 4.22, 15.24], [0.0, 6.14, 15.26], [5.37, 0.0, 15.29], [3.35, 1.92, 15.32], [7.4, 10.36, 15.32], [7.3, 0.0, 15.71], [3.44, 0.0, 15.71], [7.69, 1.92, 15.83], [3.05, 10.36, 15.83], [0.0, 0.0, 15.96], [6.7, 6.14, 16.06], [4.04, 6.14, 16.06], [10.45, 1.92, 16.24], [0.29, 10.36, 16.24], [1.79, 3.07, 16.83], [8.95, 9.21, 16.83], [1.79, 9.21, 16.83], [8.95, 3.07, 16.83], [1.79, 0.43, 16.83], [8.95, 6.57, 16.83], [1.79, 5.71, 16.83], [8.95, 11.85, 16.83], [0.29, 8.05, 17.42], [10.45, 4.22, 17.42], [4.04, 0.0, 17.6], [6.7, 0.0, 17.6], [0.0, 6.14, 17.7], [3.05, 8.05, 17.83], [7.69, 4.22, 17.83], [3.44, 6.14, 17.94], [7.3, 6.14, 17.94], [7.4, 8.05, 18.34], [3.35, 4.22, 18.34], [5.37, 6.14, 18.36], [0.0, 0.0, 18.39], [8.72, 1.92, 18.42], [2.03, 10.36, 18.42], [1.93, 0.0, 18.81], [8.81, 0.0, 18.81], [2.32, 1.92, 18.93], [8.42, 10.36, 18.93], [5.37, 0.0, 19.06], [1.33, 6.14, 19.16], [9.41, 6.14, 19.16], [5.08, 1.92, 19.34], [5.66, 10.36, 19.34], [7.17, 3.07, 19.91], [3.6, 9.19, 19.94], [7.16, 9.21, 19.92], [3.6, 3.09, 19.93], [7.17, 0.37, 19.95], [3.57, 6.6, 19.95], [7.19, 5.68, 19.91], [3.56, 11.78, 19.9], [5.67, 8.05, 20.52], [5.08, 4.23, 20.52], [9.57, 0.01, 20.59], [1.4, 12.25, 20.72], [5.42, 6.15, 20.85], [8.45, 8.05, 20.95], [2.34, 4.29, 21.01], [8.79, 6.15, 21.09], [1.94, 6.16, 21.06], [2.01, 8.09, 21.59], [8.72, 4.2, 21.5], [0.02, 6.14, 21.48], [5.25, 0.02, 21.39], [3.26, 1.95, 21.48], [7.33, 10.37, 21.49], [7.09, 12.24, 21.99], [3.27, 0.02, 21.81], [7.58, 1.9, 21.97], [3.12, 10.38, 22.2], [10.66, 12.2, 22.14], [6.88, 6.12, 22.18], [4.14, 6.2, 22.28], [10.36, 1.85, 22.6], [0.31, 10.33, 22.55], [1.73, 2.97, 23.02], [8.85, 9.27, 22.99], [1.89, 9.19, 23.19], [8.84, 3.01, 23.03], [1.68, 0.34, 23.04], [9.08, 6.59, 23.25], [1.87, 5.9, 23.2], [8.88, 11.86, 22.92], [0.43, 8.14, 24.09], [10.52, 4.15, 23.72], [4.11, 0.39, 23.62], [6.52, 11.93, 23.81], [0.1, 6.07, 23.91], [3.19, 8.05, 24.2], [8.07, 4.36, 24.24], [3.67, 6.01, 24.29], [7.3, 6.26, 24.29], [7.16, 8.1, 24.18], [3.07, 4.19, 24.62], [5.52, 5.49, 24.32], [10.03, 0.2, 25.15], [8.12, 1.88, 24.46], [2.0, 10.56, 24.73], [2.77, 0.1, 24.85], [8.16, 12.2, 24.94], [1.99, 1.78, 25.15], [8.46, 10.3, 25.05], [5.73, 2.94, 43.87], [5.74, 4.99, 43.28], [7.53, 3.97, 41.51], [5.73, 2.94, 39.7], [5.73, 4.99, 39.15], [5.73, 2.93, 37.48], [5.73, 4.99, 36.91], [7.52, 3.96, 35.12], [5.73, 2.94, 33.33], [5.73, 4.99, 32.77], [5.74, 2.91, 31.1], [5.75, 5.0, 30.54], [7.51, 3.93, 28.82], [5.58, 3.12, 27.04], [5.62, 4.96, 26.21], [5.73, 9.08, 43.87], [5.74, 11.13, 43.28], [7.53, 10.11, 41.51], [5.73, 9.07, 39.7], [5.73, 11.13, 39.15], [5.73, 9.07, 37.48], [5.73, 11.12, 36.91], [7.52, 10.1, 35.12], [5.73, 9.07, 33.33], [5.73, 11.13, 32.77], [5.76, 9.07, 31.06], [5.73, 11.13, 30.5], [7.57, 10.2, 28.64], [5.72, 9.28, 27.0], [5.6, 11.14, 25.99], [3.94, 12.15, 43.87], [3.95, 1.92, 43.28], [5.74, 0.9, 41.51], [3.94, 12.14, 39.7], [3.94, 1.92, 39.15], [3.94, 12.14, 37.48], [3.94, 1.92, 36.91], [5.73, 0.89, 35.12], [3.94, 12.14, 33.33], [3.94, 1.92, 32.77], [3.95, 12.16, 31.1], [3.96, 1.93, 30.54], [5.63, 0.96, 28.55], [3.73, 12.06, 26.53], [3.62, 2.74, 26.08], [2.15, 2.94, 43.87], [2.15, 4.99, 43.28], [3.95, 3.97, 41.51], [2.15, 2.94, 39.7], [2.15, 4.99, 39.15], [2.15, 2.93, 37.48], [2.15, 4.99, 36.91], [3.94, 3.96, 35.12], [2.15, 2.94, 33.33], [2.15, 4.99, 32.77], [2.14, 2.94, 31.1], [2.16, 5.01, 30.61], [3.94, 3.98, 28.9], [2.14, 3.27, 27.46], [1.94, 4.82, 26.22], [3.94, 6.01, 43.87], [3.95, 8.06, 43.28], [5.74, 7.04, 41.51], [3.94, 6.0, 39.7], [3.94, 8.06, 39.15], [3.94, 6.0, 37.48], [3.94, 8.06, 36.91], [5.73, 7.03, 35.12], [3.94, 6.0, 33.33], [3.94, 8.06, 32.77], [3.98, 6.02, 31.12], [3.97, 8.04, 30.48], [5.77, 7.19, 28.54], [3.8, 6.21, 26.28], [3.84, 8.35, 26.14], [2.15, 9.08, 43.87], [2.15, 11.13, 43.28], [3.95, 10.11, 41.51], [2.15, 9.07, 39.7], [2.15, 11.13, 39.15], [2.15, 9.07, 37.48], [2.15, 11.12, 36.91], [3.94, 10.1, 35.12], [2.15, 9.07, 33.33], [2.15, 11.13, 32.77], [2.17, 9.07, 31.12], [2.19, 11.11, 30.6], [3.97, 10.09, 28.82], [2.16, 8.84, 27.31], [2.02, 10.71, 26.72], [0.36, 12.15, 43.87], [0.36, 1.92, 43.28], [2.16, 0.9, 41.51], [0.36, 12.14, 39.7], [0.36, 1.92, 39.15], [0.36, 12.14, 37.48], [0.36, 1.92, 36.91], [2.15, 0.89, 35.12], [0.36, 12.14, 33.33], [0.36, 1.92, 32.77], [0.37, 12.16, 31.06], [0.35, 1.93, 30.55], [2.17, 0.97, 28.69], [0.55, 11.97, 27.43], [0.22, 1.62, 26.2], [9.32, 2.94, 43.87], [9.32, 4.99, 43.28], [0.37, 3.97, 41.51], [9.31, 2.94, 39.7], [9.31, 4.99, 39.15], [9.31, 2.93, 37.48], [9.31, 4.99, 36.91], [0.36, 3.96, 35.12], [9.31, 2.94, 33.33], [9.31, 4.99, 32.77], [9.3, 2.91, 31.1], [9.28, 4.99, 30.54], [0.27, 3.85, 28.82], [9.23, 2.96, 27.16], [9.2, 4.6, 25.94], [0.36, 6.01, 43.87], [0.36, 8.06, 43.28], [2.16, 7.04, 41.51], [0.36, 6.0, 39.7], [0.36, 8.06, 39.15], [0.36, 6.0, 37.48], [0.36, 8.06, 36.91], [2.15, 7.03, 35.12], [0.36, 6.0, 33.33], [0.36, 8.06, 32.77], [0.34, 5.99, 31.11], [0.37, 8.0, 30.57], [2.2, 6.98, 28.85], [0.19, 5.95, 25.83], [0.46, 8.08, 26.19], [9.32, 9.08, 43.87], [9.32, 11.13, 43.28], [0.37, 10.11, 41.51], [9.31, 9.07, 39.7], [9.31, 11.13, 39.15], [9.31, 9.07, 37.48], [9.31, 11.12, 36.91], [0.36, 10.1, 35.12], [9.31, 9.07, 33.33], [9.31, 11.13, 32.77], [9.28, 9.04, 31.07], [9.29, 11.11, 30.56], [0.35, 9.99, 28.96], [9.52, 8.95, 27.21], [10.05, 10.76, 26.23], [7.53, 12.15, 43.87], [7.53, 1.92, 43.28], [9.32, 0.9, 41.51], [7.52, 12.14, 39.7], [7.52, 1.92, 39.15], [7.52, 12.14, 37.48], [7.52, 1.92, 36.91], [9.31, 0.89, 35.12], [7.52, 12.14, 33.33], [7.52, 1.92, 32.77], [7.5, 12.15, 31.07], [7.5, 1.92, 30.49], [9.3, 0.84, 28.64], [7.3, 0.13, 26.7], [7.36, 2.35, 26.21], [7.53, 6.01, 43.87], [7.53, 8.06, 43.28], [9.32, 7.04, 41.51], [7.52, 6.0, 39.7], [7.52, 8.06, 39.15], [7.52, 6.0, 37.48], [7.52, 8.06, 36.91], [9.31, 7.03, 35.12], [7.52, 6.0, 33.33], [7.52, 8.06, 32.77], [7.51, 6.02, 31.07], [7.51, 8.04, 30.4], [9.22, 6.99, 28.57], [7.48, 6.13, 26.28], [7.63, 8.7, 26.0]], "largest_force_eV_per_A": 0.067}, "notes_on_the_results": {"warnings": ["CaTa₄O₁₁'s bare levels, and so the dipole, are those of its partly filled plane, and may be far from a real surface's. So may the line-up, where the crystals hardly bond.", "The crystals have begun to react or mix, and the values include that. These atoms have lost at least half of their shortest bonds to their own crystal, and are bonded to the other: 1 O of CaTa₄O₁₁ (from Ta to Mg).", "Alone, the slab of CaTa₄O₁₁ has rearranged, moving an atom of O by 1.6 Å. Its bare levels are that slab's, and the work is measured against it."]}, "run_times": ["structure search with the learned potential PET-MAD and D3 (372 atoms): 1,827 s on 16 vCPUs (AMD EPYC).", "r²SCAN+rVV10 potentials and edges of a bulk crystal in our DFT code, 2 runs (5 to 32 atoms): 6 to 14 s each on 16 vCPUs (AMD EPYC).", "HSE06 band edges of a bulk crystal in our DFT code (32 atoms): 20 s on 60 vCPUs (AMD EPYC).", "HSE06 band edges of a bulk crystal in our DFT code (5 atoms): 9 s on 16 vCPUs (Intel Xeon).", "r²SCAN+rVV10 relaxation of a slab in our DFT code, 7 runs (180 to 372 atoms): 191 to 3,906 s each on 16 vCPUs (AMD EPYC, Intel Xeon).", "r²SCAN+rVV10 single point of a slab in our DFT code, 7 runs (180 to 372 atoms): 97 to 1,221 s each on 16 vCPUs (AMD EPYC, Intel Xeon)."]}